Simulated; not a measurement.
{"formula": "Al2GeSe4", "space_group": "Cccm", "property": "band gap", "method": {"name": "HSE06, without phonons or spin–orbit coupling, but for the values that name the coupling", "program": "dft", "known_error": "In our tests on 150 semiconductors to which it gave 1 to 4 eV, HSE06 missed the measured gap by 0.3 eV on average, and was up to about 1 eV too narrow in ionic ones."}, "notes": ["HSE06's band edges were sought on its k-mesh, at points where the ground state's bands lie at or near their edges, and where its own levels pointed to a narrower gap. So a place that symmetry doesn't fix is usually taken from those bands, and is only rough.", "Coordinates of k are in the reciprocal axes of the conventional cell."], "values": {"band_gap_eV": 2.16, "gap_type": "indirect", "valence_top_at": "zone-boundary point k = (0, 1, 0)", "conduction_bottom_at": "near k = (0, 1, 0.41)", "least_direct_gap_eV": 2.21, "least_direct_gap_at": "zone-boundary point k = (0, 1, 0)", "band_gap_with_spin_orbit_eV": 2.15}, "structure": {"cell": {"a": 6.233, "b": 10.44, "c": 10.396}, "sites": [["Al", "8l", 0.0016, 0.2633, 0], ["Ge", "4a", 0, 0, 0.25], ["Se", "8k", 0.25, 0.25, 0.1757], ["Se", "8l", 0.2282, 0.9239, 0]], "relaxed_in": "r²SCAN", "starting_structure": "a guess, made by putting other elements into another crystal's structure, and relaxing or resizing it with learned potentials"}, "ground_state": {"method": "r²SCAN", "program": "dft", "energy_above_hull_meV_per_atom": 119, "band_gap_eV": 1.76, "magnetic_order": "none"}, "notes_on_the_results": {"notes": ["At their nearest, the two edges' k-points lie 0.25 Å⁻¹ apart.", "The gap with spin–orbit coupling is HSE06's, less the 0.01 eV that the coupling takes from the gap in r²SCAN on this structure."]}, "run_times": {"this_property": ["HSE06 single point with band energies (14 atoms, 32 k-points, bands at 3 k-points): 26 s on 16 vCPUs (AMD EPYC).", "r²SCAN+SOC single point with band energies (14 atoms, 32 k-points, with a search for the band edges over many further k-points): 25 s on 16 vCPUs (AMD EPYC).", "Together these used 14 vCPU-minutes.", "Of these, the runs added for a study of the band edges with spin–orbit coupling (methods run: r²SCAN+SOC) used 6.7 vCPU-minutes.", "A calculation may also rest on runs that weren't added for it."]}}